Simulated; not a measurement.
{"material": "amorphous Ge₁₅Si₁₄Sb₉Se₃₇.₈S₂₄.₂", "family": "chalcogenide glasses", "design": {"Ge": 15, "As": 0, "Sb": 9, "Si": 14, "Ga": 0, "chalcogens": {"Se": 61, "S": 39}}, "nominal_atomic_percent": {"Ge": 15, "Si": 14, "Sb": 9, "Se": 37.82, "S": 24.18}, "method": "One small cell of this glass, which a learned potential quenched from the melt. r²SCAN-D3 in the DFT code relaxed the atoms without spin, in a cell whose volume the potential had set, and HSE06 was run on the result. A gap lies between a cell's highest filled and lowest empty levels at Γ. The gap without tail states leaves about four orbitals per hundred atoms out of each band. The formation energy is from the elements' crystals, with no correction. The quench is many orders of magnitude faster than any real melt's, and the glass has no hydrogen or pores, so a deposited film may be denser or lighter. This composition may crystallise or unmix when it is really melted. In tests r²SCAN-D3 lowered the potential's resting cells by 20 to 75 meV/atom, so the potential's structures are approximate.", "check_against_measurements": "None of these values has been checked against measurements.", "atoms_in_the_cell": {"Ge": 12, "S": 19, "Sb": 8, "Se": 30, "Si": 11}, "shows_crystalline_order": false, "formation_energy_ev_per_atom": -0.318, "r2scan_gap_ev": 1.226, "r2scan_gap_without_tail_states_ev": 1.828, "hse06_gap_ev": 1.631, "hse06_gap_without_tail_states_ev": 2.283, "relaxation": {"converged": true, "steps": 20, "energy_change_ev": -3.45, "largest_force_left_ev_per_angstrom": 0.058}, "structure_from_the_learned_potential": {"cubic_cell_side_angstrom": 13.394, "positions_angstrom": {"Ge": [[5.691, 5.941, 0.345], [9.06, 4.502, 1.838], [5.256, 0.138, 1.413], [0.839, 11.779, 10.409], [10.986, 9.095, 8.742], [7.178, 2.463, 12.562], [0.824, 5.385, 5.693], [2.173, 1.004, 2.135], [7.639, 11.739, 2.954], [6.108, 1.952, 9.826], [10.04, 9.533, 2.684], [5.918, 7.221, 10.177]], "S": [[0.948, 0.152, 3.742], [1.623, 6.962, 13.258], [3.64, 7.396, 5.353], [10.033, 10.626, 0.707], [12.692, 3.637, 9.98], [3.708, 0.233, 6.222], [11.968, 0.108, 0.984], [0.95, 1.566, 8.085], [8.057, 9.605, 3.71], [8.189, 6.839, 10.306], [5.198, 12.011, 3.428], [5.164, 1.757, 11.842], [4.993, 2.922, 8.158], [6.711, 1.213, 5.422], [10.841, 7.539, 2.167], [3.211, 11.891, 10.123], [6.787, 3.903, 0.915], [1.048, 7.643, 3.017], [2.685, 8.505, 8.796]], "Sb": [[11.095, 8.663, 12.128], [9.119, 6.511, 12.607], [0.697, 11.233, 2.937], [9.971, 5.909, 8.476], [10.473, 6.442, 4.34], [7.65, 11.115, 0.313], [10.101, 12.718, 4.798], [2.646, 8.962, 12.263]], "Se": [[0.542, 10.463, 12.492], [5.703, 9.547, 10.711], [8.141, 5.591, 3.818], [8.034, 3.162, 10.472], [0.1, 7.707, 6.235], [9.86, 10.226, 10.48], [0.978, 0.896, 11.62], [5.649, 6.581, 7.91], [3.723, 9.408, 1.21], [12.169, 4.183, 6.483], [4.214, 5.863, 2.244], [7.212, 7.787, 0.406], [11.643, 10.618, 4.166], [1.999, 5.005, 7.845], [3.042, 12.822, 0.645], [12.112, 0.353, 6.079], [9.358, 11.798, 7.111], [6.435, 13.269, 8.796], [12.724, 10.564, 7.946], [11.216, 0.255, 9.791], [4.735, 5.688, 11.571], [5.02, 10.289, 7.195], [9.635, 8.066, 7.06], [8.483, 0.439, 13.15], [11.954, 7.163, 9.8], [9.598, 2.254, 2.792], [4.221, 2.023, 2.996], [1.057, 2.878, 1.203], [11.205, 2.985, 12.789], [2.088, 10.602, 5.012]], "Si": [[13.102, 1.551, 9.804], [11.414, 12.474, 7.811], [2.682, 7.437, 1.644], [0.272, 3.617, 8.077], [10.289, 1.445, 0.808], [5.441, 1.087, 7.147], [4.012, 10.144, 9.236], [4.172, 8.18, 7.271], [4.954, 0.449, 4.517], [12.994, 1.674, 13.355], [1.785, 8.376, 4.893]]}}, "structure_relaxed_by_dft": {"cubic_cell_side_angstrom": 13.394, "positions_angstrom": {"Ge": [[5.849, 5.84, 13.358], [8.706, 4.125, 1.923], [4.835, 13.349, 1.488], [0.943, 12.105, 10.071], [10.999, 9.419, 8.542], [7.125, 2.142, 12.875], [1.032, 5.382, 5.765], [1.843, 0.98, 2.533], [7.656, 11.859, 2.751], [6.146, 1.922, 10.044], [9.987, 9.565, 2.981], [6.066, 7.369, 9.883]], "S": [[0.613, 0.028, 4.076], [1.43, 7.014, 12.837], [3.682, 7.231, 5.079], [10.051, 10.657, 1.014], [12.535, 3.843, 10.189], [3.797, 0.132, 6.427], [12.067, 0.116, 0.784], [0.83, 1.729, 8.353], [8.087, 9.89, 4.04], [8.289, 7.078, 10.072], [5.229, 11.994, 3.501], [5.245, 1.279, 11.998], [4.914, 2.799, 8.403], [6.684, 1.301, 5.488], [10.691, 7.537, 2.539], [3.279, 11.978, 9.502], [6.601, 3.129, 1.361], [1.137, 7.528, 2.694], [2.809, 8.622, 8.352]], "Sb": [[11.306, 8.487, 11.982], [9.013, 6.624, 12.392], [0.532, 11.228, 2.917], [10.494, 5.738, 8.321], [10.287, 5.906, 4.395], [7.695, 10.641, 0.183], [9.918, 12.565, 5.171], [2.63, 8.911, 11.755]], "Se": [[0.543, 10.474, 11.832], [5.8, 9.703, 10.306], [7.866, 5.193, 3.971], [7.768, 3.396, 10.934], [0.14, 7.688, 5.946], [10.115, 10.302, 10.694], [1.118, 1.506, 11.865], [5.799, 6.586, 7.648], [3.693, 9.371, 0.72], [12.206, 4.315, 6.689], [4.056, 5.718, 1.657], [7.389, 8.028, 0.478], [11.631, 10.568, 4.496], [2.002, 5.174, 8.109], [2.442, 12.709, 0.992], [11.574, 0.772, 6.325], [9.445, 11.646, 7.585], [6.802, 13.387, 8.851], [13.029, 11.063, 8.023], [11.225, 0.377, 10.121], [4.548, 6.211, 11.253], [5.239, 10.222, 6.721], [9.708, 7.383, 6.464], [8.718, 0.381, 13.124], [12.207, 7.26, 9.733], [9.797, 2.046, 3.017], [4.029, 1.869, 3.173], [0.882, 2.979, 1.766], [11.228, 3.209, 13.125], [2.19, 10.473, 4.696]], "Si": [[13.048, 1.745, 10.124], [11.434, 12.724, 8.072], [2.643, 7.391, 1.146], [0.298, 3.819, 8.396], [10.374, 1.43, 0.959], [5.525, 1.067, 7.312], [4.166, 10.237, 8.768], [4.324, 8.141, 6.906], [4.956, 0.365, 4.681], [13.052, 1.917, 0.151], [1.833, 8.242, 4.582]]}}, "run_times": ["a learned potential's quench at 0.5 K/ps in LAMMPS, 4 melts to a run, 4 runs (399 to 401 atoms): 5,338 to 6,087 s each on 4 vCPUs (AMD EPYC).", "a learned potential's quench of 6 small cells in LAMMPS (80 atoms): 190 s on 4 vCPUs (AMD EPYC).", "r²SCAN-D3 relaxation, 6 runs (78 to 83 atoms): 160 to 401 s each on 16 vCPUs (AMD EPYC, Intel Xeon).", "r²SCAN-D3 single point, 6 runs (78 to 83 atoms): 10 to 13 s each on 16 vCPUs (Intel Xeon).", "HSE06 single point, 6 runs (78 to 83 atoms): 28 to 39 s each on 16 vCPUs (Intel Xeon)."]}